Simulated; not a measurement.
{"material": "P-3m1 Nd₂O₂S(0001) on P6₃mc CdS(10-10)", "family": "junctions of semiconductors and insulators", "design": {"substrate": "CdS", "film": "Nd2O2S", "fit": 1}, "method": "One abrupt interface between two stoichiometric slabs in vacuum, at 0 K, with the film strained to the substrate. Indices are on the axes of each space group's standard setting. Each crystal was relaxed beforehand in r²SCAN+rVV10 in VASP. The learned potential PET-MAD ranked its faces and endings, and with D3 chose the arrangement, and but for magnetic metals and some other magnets set the film's thinning and inner displacements and each slab's far face, which DFT holds as they are. r²SCAN+rVV10 in our DFT code (PAW, 480 eV, dipole correction) relaxed up to 6 Å on each side of the interface, and the same atoms of each slab alone, for up to three pairs of endings. The values are those of the pair with the highest work of separation less the cost of its two cuts, which is the potential's less what the bare slabs gain in DFT. Band edges are those of the unstrained bulk crystals in HSE06, plus any spin–orbit shift from r²SCAN in VASP, lined up by the atoms' potentials in each slab's middle, and followed to the interface along any field there.", "check_against_measurements": {"summary": "The valence offsets were compared with published measurements on 103 pairs, whatever face was measured, and the conduction offsets on 40, many of them derived from measured gaps. They were 0.91 and 0.93 eV off (root mean square). Half of the valence offsets were within 0.38 eV, but 19 missed by over 1 eV, and the worst by 3.9 eV. Sorted afterwards, those with a face that is said to be made neutral by a partly filled plane, or with a warning of a field, did no better than predicting no change, and those with a gap of over 6 eV were about 1.2 eV off. The work and the dipole are unchecked. About a fifth of the library was added after this comparison: most of its magnets, ordered alloys and semimetals, every crystal of over 24 atoms, and those with Pr, Nd or a noble gas.", "properties": {"valence offset": {"bar": "missed, with a mean error in a change of 0.92 eV, against a bar of 0.35 and 1.76 for predicting no change", "least_change_taken_as_resolved": "0.95 eV"}, "conduction offset": {"bar": "missed, with a mean error in a change of 0.70 eV, against a bar of 0.35 and 1.42 for predicting no change", "least_change_taken_as_resolved": "0.95 eV"}}}, "warnings": ["The 4f electrons of Nd are held in the core, as for a trivalent atom, by pslibrary's PAW files with an added f projector that was set by agreement with VASP.", "In real Nd₂O₂S, 4f levels can lie inside this gap, which may then be narrower by half an eV or more, and neither code has them.", "Nothing tests how far the two crystals would react in time, or whether this interface could be grown. Other faces, endings or oxygen contents can give very different values."], "substrate": {"formula": "CdS", "space_group": "P6_3mc", "lattice_lengths_A": [4.149, 4.149, 6.761], "face": "(10-10)", "cells_in_the_ending": 1, "outer_planes_before_relaxing": "CdS, CdS at 1.2 Å", "on_the_relaxed_bare_face": "each element's outermost atom lies at a depth of 0.0 Å for S and 0.8 Å for Cd", "hse06_gap_eV": 2.19, "r2scan_rvv10_gap_without_spin_orbit_coupling_eV": 1.59, "spin_orbit_coupling_included": true, "bare_ionisation_energy_eV": 6.74, "bare_electron_affinity_eV": 4.55}, "film": {"formula": "Nd2O2S", "space_group": "P-3m1", "lattice_lengths_A": [3.958, 3.958, 6.808], "face": "(0001)", "cells_in_the_ending": 1, "outer_planes_before_relaxing": "O, Nd at 0.6 Å, S at 2.5 Å", "on_the_relaxed_bare_face": "each element's outermost atom lies at a depth of 0.0 Å for O, 0.6 Å for Nd and 2.5 Å for S", "note": "The lattice lengths are the unstrained crystal's, and the bare levels the strained film's.", "hse06_gap_eV": 3.89, "r2scan_rvv10_gap_without_spin_orbit_coupling_eV": 3.18, "spin_orbit_coupling_included": true, "bare_ionisation_energy_eV": 5.57, "bare_electron_affinity_eV": 1.68}, "fit": "2 cells of Nd₂O₂S(0001) on 1 of CdS(10-10), with [11-20] along [1-210], in 28.1 Å² and 54 atoms; the film is strained by +4.8% and −1.4% in the plane and −1.4% along its normal", "values": {"valence_offset_eV": -0.21, "conduction_offset_eV": 1.49, "work_of_separation_J_per_m2": 0.99, "shortest_distance_across_A": 2.24, "interface_dipole_eV": -1.37, "alignment": "straddling (type I), with the lower conduction edge in CdS and the higher valence edge in CdS"}, "standard_errors": {}, "definitions": {"valence_offset_eV": "The film's valence edge less the substrate's.", "conduction_offset_eV": "The film's conduction edge less the substrate's.", "work_of_separation_J_per_m2": "The energy to part the interface into two relaxed slabs, with the film still strained.", "shortest_distance_across_A": "The shortest distance between an atom of the substrate and one of the film.", "interface_dipole_eV": "How far joining raises the film's levels against the substrate's, from where a common vacuum level puts them."}, "search": ["the learned potential PET-MAD, with D3's dispersion, relaxed 32 placings, and has a work of separation of 0.94 J/m² for this one", "CdS ends, before relaxing and in one cell of its face, in CdS, CdS at 1.2 Å", "Nd₂O₂S ends, before relaxing and in one cell of its face, in O, Nd at 0.6 Å, S at 2.5 Å", "the potential has no spin, and was given La in place of Nd"], "other_endings": [], "bonding": "shortest distance across 2.24 Å (O–Cd, the film's atom first); contacts within 1.17 times their covalent radii and 0.7 Å of both atoms' shortest: O–Cd 3.6 per nm² at 2.24 Å, Nd–S 3.6 per nm² at 2.88 Å", "structure": {"cell_A": [[4.149, 0.0, 0.0], [0.0, 6.761, 0.0], [0.0, 0.0, 53.76]], "symbols": "Cd S Cd S Cd S Cd S Cd S Cd S Cd S Cd S Cd S Cd S Cd S Cd S O Nd S Nd O O Nd S Nd O O Nd S Nd O O Nd S Nd O O Nd S Nd O O Nd S Nd O", "substrate_atoms": 24, "positions_from_the_learned_potential_A": [[2.08, 6.3, 7.49], [2.07, 4.02, 6.74], [0.0, 3.36, 7.98], [0.0, 0.77, 8.13], [0.0, 6.71, 10.55], [0.0, 4.18, 10.44], [2.07, 3.38, 11.67], [2.07, 0.84, 11.67], [2.07, 0.0, 14.07], [2.07, 4.22, 14.07], [0.0, 3.38, 15.26], [0.0, 0.84, 15.26], [4.15, 0.0, 17.66], [4.15, 4.22, 17.66], [2.07, 3.38, 18.86], [2.07, 0.84, 18.86], [2.07, 0.0, 21.25], [2.07, 4.22, 21.25], [0.0, 3.39, 22.44], [4.15, 0.85, 22.4], [4.15, 6.76, 24.76], [0.0, 4.2, 24.88], [2.08, 3.2, 25.86], [2.07, 0.7, 25.92], [2.07, 1.04, 47.02], [4.15, 6.68, 46.45], [2.07, 5.55, 44.47], [2.07, 1.05, 42.51], [4.15, 6.73, 41.86], [2.07, 1.03, 40.11], [0.0, 6.7, 39.51], [2.07, 5.57, 37.63], [2.07, 1.06, 35.74], [4.15, 6.73, 35.15], [2.07, 1.03, 33.4], [4.15, 6.71, 32.74], [2.07, 5.57, 30.82], [2.08, 1.04, 28.82], [0.0, 6.7, 28.44], [4.15, 4.42, 47.02], [2.07, 3.3, 46.45], [4.14, 2.17, 44.47], [4.14, 4.43, 42.51], [2.07, 3.35, 41.86], [4.15, 4.41, 40.11], [2.07, 3.32, 39.51], [4.15, 2.19, 37.63], [4.15, 4.44, 35.74], [2.07, 3.35, 35.15], [4.15, 4.41, 33.4], [2.07, 3.33, 32.74], [4.15, 2.24, 30.79], [0.0, 4.51, 28.82], [2.08, 3.43, 28.12]], "relaxed_positions_A": [[2.08, 6.3, 7.49], [2.07, 4.02, 6.74], [0.0, 3.36, 7.98], [0.0, 0.77, 8.13], [0.0, 6.71, 10.55], [0.0, 4.18, 10.44], [2.07, 3.38, 11.67], [2.07, 0.84, 11.67], [2.07, 0.0, 14.07], [2.07, 4.22, 14.07], [0.0, 3.38, 15.26], [0.0, 0.84, 15.26], [4.15, 0.0, 17.66], [4.15, 4.22, 17.66], [2.07, 3.38, 18.86], [2.07, 0.84, 18.86], [2.07, 0.0, 21.25], [2.07, 4.22, 21.25], [-0.0, 3.39, 22.46], [4.15, 0.85, 22.41], [4.15, 6.78, 24.8], [0.0, 4.23, 24.88], [2.07, 3.25, 25.91], [2.07, 0.75, 25.93], [2.07, 1.04, 46.83], [4.15, 6.68, 46.26], [2.07, 5.55, 44.29], [2.07, 1.05, 42.33], [4.15, 6.73, 41.67], [2.07, 1.03, 39.92], [0.0, 6.7, 39.33], [2.07, 5.57, 37.44], [2.07, 1.06, 35.56], [4.15, 6.73, 34.96], [2.07, 1.03, 33.21], [4.15, 6.7, 32.62], [2.07, 5.56, 30.74], [2.07, 1.01, 28.8], [0.0, 6.68, 28.41], [4.15, 4.42, 46.83], [2.07, 3.3, 46.26], [4.14, 2.17, 44.29], [4.14, 4.43, 42.33], [2.07, 3.35, 41.67], [4.15, 4.41, 39.92], [2.08, 3.32, 39.33], [4.15, 2.19, 37.44], [4.15, 4.44, 35.56], [2.07, 3.35, 34.96], [4.15, 4.41, 33.21], [2.07, 3.32, 32.62], [4.15, 2.22, 30.71], [0.0, 4.48, 28.86], [2.07, 3.43, 28.14]], "largest_force_eV_per_A": 0.047}, "run_times": ["structure search with the learned potential PET-MAD and D3 (54 atoms): 115 s on 16 vCPUs (Intel Xeon).", "r²SCAN+rVV10 potentials and edges of a bulk crystal in our DFT code, 2 runs (4 to 5 atoms): 5 to 6 s each on 16 vCPUs (AMD EPYC, Intel Xeon).", "HSE06 band edges of a bulk crystal in our DFT code (4 atoms): 23 s on 16 vCPUs (Intel Xeon).", "HSE06 band edges of a bulk crystal in our DFT code (5 atoms): 36 s on 16 vCPUs (AMD EPYC).", "r²SCAN+rVV10 relaxation of a slab in our DFT code, 3 runs (24 to 54 atoms): 38 to 354 s each on 16 vCPUs (Intel Xeon).", "r²SCAN+rVV10 single point of a slab in our DFT code, 3 runs (24 to 54 atoms): 32 to 87 s each on 16 vCPUs (Intel Xeon)."]}